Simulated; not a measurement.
{"series": "Adsorption of SiH2Cl2 on α-Al₂O₃(0001), beyond DFT", "what_changes": "how the surface is ended", "about": "These values are gathered from the members' own records, and the series may have further members that aren't given here. A pair of members is compared in the methods that have both. The methods disagree on it if two put it in opposite orders, each by more than any stated margin, and it's otherwise too close to tell if one is within that margin. Signs are counted likewise. A percentage is null where the mean size is within the margin. Agreement between methods doesn't show that they're right.", "quantities": [{"quantity": "adsorption energy, in eV", "methods_and_checks": ["Plane-wave PAW DFT, with one adsorbate in a periodic slab's cell. A learned potential proposed the poses, r²SCAN+rVV10 relaxed the best, and the other functionals took its lowest structure, which they relaxed again on metals and left as it was elsewhere, so another form may be lower in them. Each value is for the lowest structure found in which the adsorbate stays whole, counted from the clean slab and the free adsorbate, and is negative for binding. A member that reacted in every start, or in effect in its lowest structure, is missing. Reactions weren't searched for and no barrier was calculated, so a member with no remark on a lower product may be only metastable too. Members can also differ in their cell, as each one's coverage shows, and unlike surfaces in their slab's thickness and in how fully they're ended. The methods beyond DFT are single points on r²SCAN+rVV10's structures. The RPA takes the whole slab and PBEsol's orbitals, and rSE adds renormalised single excitations. A CCSD(T)-corrected value is RPA+rSE's on the slab, or failing that r²SCAN+rVV10's, plus CCSD(T)'s difference from it on a capped cluster."], "members": [{"member": "bare α-Al₂O₃(0001)", "note": "0.7 per nm²; Si bonded to the surface's O at 1.70 Å; the search also met a lower product of a reaction, at -3.14 eV in r²SCAN+rVV10; in r²SCAN+rVV10 its class is unchecked against measurements; in RPA+rSE its class is unchecked against measurements", "RPA+rSE": -0.99, "RPA": -0.78, "r²SCAN+rVV10": -1.19, "rev-vdW-DF2": -1.02, "RPBE-D3": -1.08, "HSE06-D3": -1.3, "ωB97M-V": -1.09}, {"member": "fluorinated α-Al₂O₃(0001), with 15.3 bridging F per nm²", "note": "0.7 per nm²; no bond to the surface; in r²SCAN+rVV10 its class is unchecked against measurements; in RPA+rSE its class is unchecked against measurements", "RPA+rSE": -0.23, "RPA": -0.18, "r²SCAN+rVV10": -0.27, "rev-vdW-DF2": -0.24, "RPBE-D3": -0.28, "HSE06-D3": -0.38, "ωB97M-V": -0.3}, {"member": "hydroxylated α-Al₂O₃(0001), with 15.3 bridging OH per nm²", "note": "0.7 per nm²; Si bonded to the surface's O at 1.74 Å, hydrogen-bonded, with 1 Al–O bond of the slab opened; in r²SCAN+rVV10 its class is unchecked against measurements; in RPA+rSE its class is unchecked against measurements; a value beyond DFT has a doubt", "RPA+rSE": -0.42, "RPA": -0.19, "r²SCAN+rVV10": -0.57, "rev-vdW-DF2": -0.52, "RPBE-D3": -0.51, "HSE06-D3": -0.73, "ωB97M-V": -0.55}], "agreement": {"margin": 0.05, "all methods": {"on_each_member's_sign": {"agree": 3, "disagree": 0}, "on_each_pair's_order": {"agree": 2, "disagree": 0, "too_close_to_tell": 1}}, "RPA against RPA+rSE": {"on_each_member's_sign": {"agree": 3, "disagree": 0}, "on_each_pair's_order": {"agree": 2, "disagree": 0, "too_close_to_tell": 1}, "mean_difference": 0.163, "mean_absolute_difference_as_percent_of_the_mean_size": 29.9, "mean_absolute_difference_in_changes_between_members_as_percent_of_their_mean_size": 23.7}, "r²SCAN+rVV10 against RPA+rSE": {"on_each_member's_sign": {"agree": 3, "disagree": 0}, "on_each_pair's_order": {"agree": 3, "disagree": 0}, "mean_difference": -0.13, "mean_absolute_difference_as_percent_of_the_mean_size": 23.8, "mean_absolute_difference_in_changes_between_members_as_percent_of_their_mean_size": 21.1}, "rev-vdW-DF2 against RPA+rSE": {"on_each_member's_sign": {"agree": 3, "disagree": 0}, "on_each_pair's_order": {"agree": 3, "disagree": 0}, "mean_difference": -0.0467, "mean_absolute_difference_as_percent_of_the_mean_size": 8.5, "mean_absolute_difference_in_changes_between_members_as_percent_of_their_mean_size": 11.8}, "RPBE-D3 against RPA+rSE": {"on_each_member's_sign": {"agree": 3, "disagree": 0}, "on_each_pair's_order": {"agree": 3, "disagree": 0}, "mean_difference": -0.0767, "mean_absolute_difference_as_percent_of_the_mean_size": 14.0, "mean_absolute_difference_in_changes_between_members_as_percent_of_their_mean_size": 5.3}, "HSE06-D3 against RPA+rSE": {"on_each_member's_sign": {"agree": 3, "disagree": 0}, "on_each_pair's_order": {"agree": 3, "disagree": 0}, "mean_difference": -0.257, "mean_absolute_difference_as_percent_of_the_mean_size": 47.0, "mean_absolute_difference_in_changes_between_members_as_percent_of_their_mean_size": 21.1}, "ωB97M-V against RPA+rSE": {"on_each_member's_sign": {"agree": 3, "disagree": 0}, "on_each_pair's_order": {"agree": 3, "disagree": 0}, "mean_difference": -0.1, "mean_absolute_difference_as_percent_of_the_mean_size": 18.3, "mean_absolute_difference_in_changes_between_members_as_percent_of_their_mean_size": 7.9}}}]}